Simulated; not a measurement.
{"formula": "Bi5Sb7", "space_group": "Cm", "property": "Bader charges", "method": {"name": "r²SCAN+rVV10, with Bader's analysis of the density", "program": "our DFT code", "known_error": "In our tests on over 100 crystals, our DFT code's and VASP's mean charges of an element differed by 0.01 e in the median, and by about 0.3 e at most, in perchlorates, where our DFT code's match a calculation with all the electrons."}, "notes": ["Sites are numbered by element in the order of the structure's list, and are given only where an element's atoms differ by 0.05 e or more.", "A Bader charge is not an oxidation state: in a salt it's usually smaller, and in an alloy it also counts how the atoms share the space.", "Our own script averages the atoms' charges, and gives any maximum of the density on a bond between two like atoms of a non-metal or metalloid to those atoms.", "Electrons between the atoms, as in an electride, count as an atom's unless the density has a maximum there.", "The values leave out spin–orbit coupling."], "caution": "The crystal's structure or ground state is in some doubt; see the notes after the results.", "values": {"mean_charges_e": {"Bi": 0.23, "Sb": -0.17}, "charges_of_unlike_sites_e": {"Sb1": -0.2, "Sb2": 0.07, "Sb3": -0.2, "Sb4": -0.22, "Sb5": -0.2}, "mean_basin_volumes_Å3": {"Bi": 32.0, "Sb": 33.4}}, "structure": {"cell": {"a": 7.64, "b": 13.244, "c": 8.19, "beta": 108.12}, "sites": [["Bi", "2a", 0, 0, 0], ["Bi", "4b", 0, 0.1666, 0.5037], ["Bi", "4b", 0.4983, 0.1676, 1], ["Sb", "2a", 0.2664, 0, 0.7989], ["Sb", "2a", 0.4994, 0, 0.4988], ["Sb", "2a", 0.7595, 0, 0.3039], ["Sb", "4b", 0.2637, 0.334, 0.7976], ["Sb", "4b", 0.2707, 0.1629, 0.3048]], "relaxed_in": "r²SCAN+rVV10", "starting_structure": "a guess, made by putting other elements into another crystal's structure, and relaxing or resizing it with learned potentials"}, "ground_state": {"method": "r²SCAN+rVV10", "program": "our DFT code", "energy_above_hull_meV_per_atom": 6, "magnetic_order": "none"}, "notes_on_the_results": {"notes": ["The remaining notes are on the crystal's structure and ground state.", "The ground state's bands, in r²SCAN+rVV10, touch or overlap only slightly, and that functional can close a real gap."]}, "run_times": {"this_property": ["Our DFT code, r²SCAN+rVV10 single point with Bader charges (12 atoms, 100 k-points): 18 s on 16 vCPUs (AMD EPYC)."]}}